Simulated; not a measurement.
{"formula": "CuMnS4", "space_group": "P2_1/c", "property": "orbital make-up of the electronic states", "method": {"name": "r²SCAN, with Löwdin's projections of the states", "program": "our DFT code", "known_error": "In our tests on 61 crystals, our DFT code and VASP agreed within 0.05 eV on a centre and 1 point on a share nine times in ten, but another choice of orbitals often changes a share by 10 to 60% of itself, and typically moves a centre by 0.1 eV, or by 0.3 for an early metal's d and 0.7 for a metal's p."}, "notes": ["Our DFT code projects the states on free atoms' orbitals, made orthogonal by Löwdin's method, and our own script averages over energy, so counts and shares are approximate.", "A shell's centre is the mean energy of the middle 80% of its filled states, over all its element's atoms, and its marks are the means around their 10% and 90% points. Its count includes its share of the bonds, so a formally empty shell has one too.", "Energies are from the Fermi level, and states are counted down to −12 eV, or −17 for S 3p. A shell may have gaps between its marks, so its centre is a mean and needn't be a level. Weight in a distant band can pull a mark far out, and the centre too.", "Densities of states are of both spins, and are converged to about 5%, except beside narrow peaks and in dips. Those at the Fermi level are averaged over about 0.1 eV, so beside a steep edge they take in its tail.", "The rest of the states lies in shells that aren't named, such as most elements' outer s, or in no orbital, as between the atoms. Most metals' empty p shells aren't projected on, so their neighbours' counts and shares take in part of that weight.", "The remaining notes are on the crystal's structure and ground state.", "Without a U, r²SCAN can turn an insulating sulfide or selenide with moments into a metal, as r²SCAN did GaV₄S₈ in our tests, though most such metals had no gap in HSE06 either.", "r²SCAN can give a metal moments that are too large, or that the real one lacks, and can choose the wrong order."], "structure": {"cell": {"a": 5.876, "b": 5.91, "c": 5.925, "beta": 90.3}, "sites": [["Cu", "2a", 0, 0, 0], ["Mn", "2d", 0.5, 0, 0.5], ["S", "4e", 0.0968, 0.1025, 0.3985], ["S", "4e", 0.3929, 0.5981, 0.4025]], "relaxed_in": "r²SCAN", "starting_structure": "a guess, made by putting other elements into another crystal's structure, and relaxing or resizing it with learned potentials"}, "values": {"filled_shells": {"Cu 3d": {"electrons_per_atom": 9.6, "centre_eV": -2.41, "lower_mark_eV": -4.0, "upper_mark_eV": -1.0}, "Mn 3d": {"electrons_per_atom": 5.3, "centre_eV": -3.43, "lower_mark_eV": -5.2, "upper_mark_eV": -1.4}, "S 3p": {"electrons_per_atom": 4.5, "centre_eV": -4.49, "lower_mark_eV": -7.8, "upper_mark_eV": -1.3}}, "states_at_the_fermi_level_per_eV_per_atom": 0.29, "mean_states_per_eV_per_atom_in_ranges_from_the_fermi_level": {"−1.5 to 0 eV": 0.53, "−0.3 to 0 eV": 0.34, "0 to 0.3 eV": 0.26, "0 to 1.5 eV": 0.26}, "shares_at_the_fermi_level_percent": {"S 3p": 59, "Cu 3d": 23, "Mn 3d": 13, "the rest": 5}, "states_at_the_fermi_level_per_eV_per_atom_of_its_element": {"Cu 3d": 0.4, "Mn 3d": 0.22, "S 3p": 0.26}}, "ground_state": {"method": "r²SCAN", "program": "our DFT code", "energy_above_hull_meV_per_atom": 59, "magnetic_order": "ferromagnetic"}, "notes_on_the_results": {"notes": ["Within 1.5 eV of the Fermi level the density of states, per eV and atom and averaged over about 0.1 eV, is highest (0.76) at −0.70 eV. It stays above half of that from −1.48 to −0.28 eV. Within 1.5 eV of the Fermi level it is lowest (0.063) at +0.80 eV."]}, "run_times": {"this_property": ["Our DFT code, r²SCAN single point with density of states (12 atoms, 6×6×6 k-mesh, 11×11×11 k-mesh for the density of states, spin-polarised): 1.9 min on 16 vCPUs (Intel Xeon)."]}}